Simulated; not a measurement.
{"series": "Wet etching by HF with H₃O⁺, with 3 further water molecules: Si–NHSiH₃, with OH or F on the centre", "what_changes": "the number of F groups on the centre", "about": "These values are gathered from the members' own records, and the series may have further members that aren't given here. A pair of members is compared in the methods that have both. The methods disagree on it if two put it in opposite orders, each by more than any stated margin, and it's otherwise too close to tell if one is within that margin. Signs are counted likewise. A percentage is null where the mean size is within the margin. Agreement between methods doesn't show that they're right.", "quantities": [{"quantity": "the free-energy barrier at 25 °C, in kJ/mol, as the largest rise from the separate reactants, their complex or an intermediate", "methods_and_checks": ["Each cluster is a free molecule, whose name gives the bond that breaks after a dash, or as atoms 1 and 2 of its SMILES, and one step's rate isn't a film's etch rate. The functionals' values are def2-TZVPD single points by PySCF 2.15.1, in SMD water unless another continuum is named, on B3LYP-D4's structures, which a learned potential proposed, and with B3LYP-D4's vibrations. Any CCSD(T) is Psi4 1.11's DLPNO, with MP2's correction to the basis limit and ωB97M-V's solvation. The separate reactants are the cluster alone, and the etchant with its waters, each at 1 mol/L but for water, which is pure. Every method's barrier is along the path whose top is the lowest found by ωB97M-V, though it may start from a minimum beside that path, and every method's highest free energy is on that same path, which needn't be the lowest by the other methods. These calculations missed their check against measurements. ωB97M-V's barriers are 13 kJ/mol (17%) off on average for molecules in water, and order 49 of 53 clearly different pairs rightly, but its differences are about as far off as the measured ones are large. Against films' etch rates it's 27 kJ/mol (30%) off for Si, Ge and their compounds, and 44 (54%) too low for metals' oxides. It orders only 24 of 35 clear pairs of films rightly, and wrongly makes nitride faster than silica in dilute HF, and Ge slower than Si in H₂O₂.", "The etchant's parts start together, and the cost of bringing them together from a dilute bath is left out."], "members": [{"member": "Si(OH)₃–NHSiH₃", "note": "Associative. Its zero leaves out the coming together of HF and H₃O⁺ from a dilute bath, whose free energy is +21 kJ/mol by ωB97M-V at 1 mol/L, from three waters round each.", "ωB97M-V": 27.5, "PBE0-D3(BJ)": 31.7, "r²SCAN-D4": 27.3, "LC-ωPBE-D3(BJ)": 32.5, "CCSD(T)": 32.3, "ωB97M-V in C-PCM": 23.2}, {"member": "Si(OH)₂F–NHSiH₃", "note": "Associative. Its zero leaves out the coming together of HF and H₃O⁺ from a dilute bath, whose free energy is +21 kJ/mol by ωB97M-V at 1 mol/L, from three waters round each.", "ωB97M-V": 37.6, "PBE0-D3(BJ)": 41.4, "r²SCAN-D4": 36.9, "LC-ωPBE-D3(BJ)": 41.4, "ωB97M-V in C-PCM": 35.8}, {"member": "Si(OH)F₂–NHSiH₃", "note": "Associative. Its zero leaves out the coming together of HF and H₃O⁺ from a dilute bath, whose free energy is +21 kJ/mol by ωB97M-V at 1 mol/L, from three waters round each.", "ωB97M-V": 47.1, "PBE0-D3(BJ)": 53.3, "r²SCAN-D4": 46.1, "LC-ωPBE-D3(BJ)": 52.8, "ωB97M-V in C-PCM": 54.5}, {"member": "SiF₃–NHSiH₃", "note": "Associative. Its zero leaves out the coming together of HF and H₃O⁺ from a dilute bath, whose free energy is +21 kJ/mol by ωB97M-V at 1 mol/L, from three waters round each. Its record lists a doubt.", "ωB97M-V": 54.8, "PBE0-D3(BJ)": 54.5, "r²SCAN-D4": 54.9, "LC-ωPBE-D3(BJ)": 64.4, "CCSD(T)": 43.8, "ωB97M-V in C-PCM": 51.9}], "agreement": {"margin": 4.0, "all methods": {"on_each_member's_sign": {"agree": 4, "disagree": 0}, "on_each_pair's_order": {"agree": 5, "disagree": 0, "too_close_to_tell": 1}}, "PBE0-D3(BJ) against ωB97M-V": {"on_each_member's_sign": {"agree": 4, "disagree": 0}, "on_each_pair's_order": {"agree": 5, "disagree": 0, "too_close_to_tell": 1}, "mean_difference": 3.47, "mean_absolute_difference_as_percent_of_the_mean_size": 8.7, "mean_absolute_difference_in_changes_between_members_as_percent_of_their_mean_size": 21.8}, "r²SCAN-D4 against ωB97M-V": {"on_each_member's_sign": {"agree": 4, "disagree": 0}, "on_each_pair's_order": {"agree": 6, "disagree": 0}, "mean_difference": -0.45, "mean_absolute_difference_as_percent_of_the_mean_size": 1.2, "mean_absolute_difference_in_changes_between_members_as_percent_of_their_mean_size": 4.2}, "LC-ωPBE-D3(BJ) against ωB97M-V": {"on_each_member's_sign": {"agree": 4, "disagree": 0}, "on_each_pair's_order": {"agree": 6, "disagree": 0}, "mean_difference": 6.03, "mean_absolute_difference_as_percent_of_the_mean_size": 14.4, "mean_absolute_difference_in_changes_between_members_as_percent_of_their_mean_size": 19.8}, "ωB97M-V in C-PCM against ωB97M-V": {"on_each_member's_sign": {"agree": 4, "disagree": 0}, "on_each_pair's_order": {"agree": 5, "disagree": 0, "too_close_to_tell": 1}, "mean_difference": -0.4, "mean_absolute_difference_as_percent_of_the_mean_size": 9.8, "mean_absolute_difference_in_changes_between_members_as_percent_of_their_mean_size": 39.6}, "CCSD(T) against ωB97M-V": {"on_each_member's_sign": {"agree": 2, "disagree": 0}, "on_each_pair's_order": {"agree": 1, "disagree": 0}, "mean_difference": -3.1, "mean_absolute_difference_as_percent_of_the_mean_size": 19.2, "mean_absolute_difference_in_changes_between_members_as_percent_of_their_mean_size": 57.9}}}, {"quantity": "the path's highest free energy above the separate reactants at 25 °C, in kJ/mol", "methods_and_checks": ["Each cluster is a free molecule, whose name gives the bond that breaks after a dash, or as atoms 1 and 2 of its SMILES, and one step's rate isn't a film's etch rate. The functionals' values are def2-TZVPD single points by PySCF 2.15.1, in SMD water unless another continuum is named, on B3LYP-D4's structures, which a learned potential proposed, and with B3LYP-D4's vibrations. Any CCSD(T) is Psi4 1.11's DLPNO, with MP2's correction to the basis limit and ωB97M-V's solvation. The separate reactants are the cluster alone, and the etchant with its waters, each at 1 mol/L but for water, which is pure. Every method's barrier is along the path whose top is the lowest found by ωB97M-V, though it may start from a minimum beside that path, and every method's highest free energy is on that same path, which needn't be the lowest by the other methods. These calculations missed their check against measurements. ωB97M-V's barriers are 13 kJ/mol (17%) off on average for molecules in water, and order 49 of 53 clearly different pairs rightly, but its differences are about as far off as the measured ones are large. Against films' etch rates it's 27 kJ/mol (30%) off for Si, Ge and their compounds, and 44 (54%) too low for metals' oxides. It orders only 24 of 35 clear pairs of films rightly, and wrongly makes nitride faster than silica in dilute HF, and Ge slower than Si in H₂O₂.", "The etchant's parts start together, and the cost of bringing them together from a dilute bath is left out."], "members": [{"member": "Si(OH)₃–NHSiH₃", "ωB97M-V": 27.5, "PBE0-D3(BJ)": 31.7, "r²SCAN-D4": 27.3, "LC-ωPBE-D3(BJ)": 32.5, "CCSD(T)": 32.3, "ωB97M-V in C-PCM": 21.6}, {"member": "Si(OH)₂F–NHSiH₃", "ωB97M-V": 37.6, "PBE0-D3(BJ)": 41.4, "r²SCAN-D4": 36.9, "LC-ωPBE-D3(BJ)": 41.4, "ωB97M-V in C-PCM": 35.8}, {"member": "Si(OH)F₂–NHSiH₃", "ωB97M-V": 47.1, "PBE0-D3(BJ)": 53.3, "r²SCAN-D4": 46.1, "LC-ωPBE-D3(BJ)": 52.8, "ωB97M-V in C-PCM": 54.5}, {"member": "SiF₃–NHSiH₃", "ωB97M-V": 34.1, "PBE0-D3(BJ)": 39.4, "r²SCAN-D4": 31.7, "LC-ωPBE-D3(BJ)": 39.3, "CCSD(T)": 39.2, "ωB97M-V in C-PCM": 51.9}], "agreement": {"margin": 4.0, "all methods": {"on_each_member's_sign": {"agree": 4, "disagree": 0}, "on_each_pair's_order": {"agree": 4, "disagree": 1, "too_close_to_tell": 1}}, "PBE0-D3(BJ) against ωB97M-V": {"on_each_member's_sign": {"agree": 4, "disagree": 0}, "on_each_pair's_order": {"agree": 5, "disagree": 0, "too_close_to_tell": 1}, "mean_difference": 4.87, "mean_absolute_difference_as_percent_of_the_mean_size": 13.3, "mean_absolute_difference_in_changes_between_members_as_percent_of_their_mean_size": 13.3}, "r²SCAN-D4 against ωB97M-V": {"on_each_member's_sign": {"agree": 4, "disagree": 0}, "on_each_pair's_order": {"agree": 5, "disagree": 0, "too_close_to_tell": 1}, "mean_difference": -1.08, "mean_absolute_difference_as_percent_of_the_mean_size": 2.9, "mean_absolute_difference_in_changes_between_members_as_percent_of_their_mean_size": 11.1}, "LC-ωPBE-D3(BJ) against ωB97M-V": {"on_each_member's_sign": {"agree": 4, "disagree": 0}, "on_each_pair's_order": {"agree": 5, "disagree": 0, "too_close_to_tell": 1}, "mean_difference": 4.92, "mean_absolute_difference_as_percent_of_the_mean_size": 13.5, "mean_absolute_difference_in_changes_between_members_as_percent_of_their_mean_size": 9.5}, "ωB97M-V in C-PCM against ωB97M-V": {"on_each_member's_sign": {"agree": 4, "disagree": 0}, "on_each_pair's_order": {"agree": 4, "disagree": 0, "too_close_to_tell": 2}, "mean_difference": 4.37, "mean_absolute_difference_as_percent_of_the_mean_size": 22.5, "mean_absolute_difference_in_changes_between_members_as_percent_of_their_mean_size": 128.9}, "CCSD(T) against ωB97M-V": {"on_each_member's_sign": {"agree": 2, "disagree": 0}, "on_each_pair's_order": {"agree": 1, "disagree": 0}, "mean_difference": 4.95, "mean_absolute_difference_as_percent_of_the_mean_size": 16.1, "mean_absolute_difference_in_changes_between_members_as_percent_of_their_mean_size": 4.5}}}]}